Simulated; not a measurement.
{"series": "Paramagnetic pairs with a vacancy of N in bulk hexagonal BN, at the charge 0", "what_changes": "its partner (a small v is a vacancy)", "about": "These values are gathered from the members' own records, and the series may have further members that aren't given here. A pair of members is compared in the methods that have both. The methods disagree on it if two put it in opposite orders, each by more than any stated margin, and it's otherwise too close to tell if one is within that margin. Signs are counted likewise. A percentage is null where the mean size is within the margin. Agreement between methods doesn't show that they're right.", "quantities": [{"quantity": "the principal hyperfine coupling of ¹¹B, for the shell and along the axis where it's largest in HSE06, in MHz", "methods_and_checks": ["These are calculated by DFT in VASP, in HSE06, a dielectric-dependent PBE0, r²SCAN and PBEsol, all at HSE06's static structure, with no spin–orbit coupling. Even in the hybrids, a small isotropic part can be off by tens of per cent or more for that reason, as each record's tests on radicals show. Each cell has one k-point. For the same spin density a coupling goes as 1/S. Against measured couplings, HSE06's median error in size was 7% for nuclei other than transition-metal guests' own, which passed our check, and 39% for those, which missed it: d³ and d⁵ ions were too small, and the d⁷ and d⁸ ions of Co, Ni and Cu too large."], "members": [{"member": "Al_B, S = 1/2", "HSE06": 293.0, "DD-PBE0": 295.0, "r²SCAN": 307.0, "PBEsol": 254.0}, {"member": "B_N, S = 1/2", "HSE06": 43.1, "DD-PBE0": 43.4, "PBEsol": 40.2}]}, {"quantity": "the principal hyperfine coupling of ¹⁴N, for the shell and along the axis where it's largest in HSE06, in MHz", "methods_and_checks": ["These are calculated by DFT in VASP, in HSE06, a dielectric-dependent PBE0, r²SCAN and PBEsol, all at HSE06's static structure, with no spin–orbit coupling. Even in the hybrids, a small isotropic part can be off by tens of per cent or more for that reason, as each record's tests on radicals show. Each cell has one k-point. For the same spin density a coupling goes as 1/S. Against measured couplings, HSE06's median error in size was 7% for nuclei other than transition-metal guests' own, which passed our check, and 39% for those, which missed it: d³ and d⁵ ions were too small, and the d⁷ and d⁸ ions of Co, Ni and Cu too large."], "members": [{"member": "Al_B, S = 1/2", "HSE06": 20.5, "DD-PBE0": 20.5, "r²SCAN": 21.7, "PBEsol": 17.6}, {"member": "B_N, S = 1/2", "HSE06": 4.9, "DD-PBE0": 4.92, "r²SCAN": 6.11, "PBEsol": 4.33}], "agreement": {"margin": 1.0, "all methods": {"on_each_member's_sign": {"agree": 2, "disagree": 0}, "on_each_pair's_order": {"agree": 1, "disagree": 0}}, "DD-PBE0 against HSE06": {"on_each_member's_sign": {"agree": 2, "disagree": 0}, "on_each_pair's_order": {"agree": 1, "disagree": 0}, "mean_difference": 0.01, "mean_absolute_difference_as_percent_of_the_mean_size": 0.1, "mean_absolute_difference_in_changes_between_members_as_percent_of_their_mean_size": 0.1}, "r²SCAN against HSE06": {"on_each_member's_sign": {"agree": 2, "disagree": 0}, "on_each_pair's_order": {"agree": 1, "disagree": 0}, "mean_difference": 1.2, "mean_absolute_difference_as_percent_of_the_mean_size": 9.5, "mean_absolute_difference_in_changes_between_members_as_percent_of_their_mean_size": 0.1}, "PBEsol against HSE06": {"on_each_member's_sign": {"agree": 2, "disagree": 0}, "on_each_pair's_order": {"agree": 1, "disagree": 0}, "mean_difference": -1.73, "mean_absolute_difference_as_percent_of_the_mean_size": 13.7, "mean_absolute_difference_in_changes_between_members_as_percent_of_their_mean_size": 14.9}}}]}